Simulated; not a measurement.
{"material": "P-3m1 SrZn₂P₂(0001) on P-3m1 CaMg₂Sb₂(0001)", "family": "junctions of semiconductors and insulators", "design": {"substrate": "CaMg2Sb2", "film": "SrZn2P2", "fit": 1}, "method": "One abrupt interface between two stoichiometric slabs in vacuum, at 0 K, with the film strained to the substrate. Indices are on the axes of each space group's standard setting. Each crystal was relaxed beforehand in r²SCAN+rVV10 in VASP. The learned potential PET-MAD ranked its faces and endings, and with D3 chose the arrangement, and but for magnetic metals and some other magnets set the film's thinning and inner displacements and each slab's far face, which DFT holds as they are. r²SCAN+rVV10 in our DFT code (PAW, 480 eV, dipole correction) relaxed up to 6 Å on each side of the interface, and the same atoms of each slab alone, for up to three pairs of endings. The values are those of the pair with the highest work of separation less the cost of its two cuts, which is the potential's less what the bare slabs gain in DFT. Band edges are those of the unstrained bulk crystals in HSE06, plus any spin–orbit shift from r²SCAN in VASP, lined up by the atoms' potentials in each slab's middle, and followed to the interface along any field there.", "check_against_measurements": {"summary": "The valence offsets were compared with published measurements on 103 pairs, whatever face was measured, and the conduction offsets on 40, many of them derived from measured gaps. They were 0.91 and 0.93 eV off (root mean square). Half of the valence offsets were within 0.38 eV, but 19 missed by over 1 eV, and the worst by 3.9 eV. Sorted afterwards, those with a face that is said to be made neutral by a partly filled plane, or with a warning of a field, did no better than predicting no change, and those with a gap of over 6 eV were about 1.2 eV off. The work and the dipole are unchecked. About a fifth of the library was added after this comparison: most of its magnets, ordered alloys and semimetals, every crystal of over 24 atoms, and those with Pr, Nd or a noble gas.", "properties": {"valence offset": {"bar": "missed, with a mean error in a change of 0.92 eV, against a bar of 0.35 and 1.76 for predicting no change", "least_change_taken_as_resolved": "0.95 eV"}, "conduction offset": {"bar": "missed, with a mean error in a change of 0.70 eV, against a bar of 0.35 and 1.42 for predicting no change", "least_change_taken_as_resolved": "0.95 eV"}}}, "warnings": ["Nothing tests how far the two crystals would react in time, or whether this interface could be grown. Other faces, endings or oxygen contents can give very different values."], "substrate": {"formula": "CaMg2Sb2", "space_group": "P-3m1", "lattice_lengths_A": [4.652, 4.652, 7.538], "face": "(0001)", "cells_in_the_ending": 1, "outer_planes_before_relaxing": "Mg, Sb at 0.9 Å, Ca at 2.8 Å", "on_the_relaxed_bare_face": "each element's outermost atom lies at a depth of 0.0 Å for Mg, 0.6 Å for Sb and 2.6 Å for Ca", "hse06_gap_eV": 1.17, "r2scan_rvv10_gap_without_spin_orbit_coupling_eV": 1.15, "spin_orbit_coupling_included": true, "bare_ionisation_energy_eV": 3.88, "bare_electron_affinity_eV": 2.71}, "film": {"formula": "SrZn2P2", "space_group": "P-3m1", "lattice_lengths_A": [4.068, 4.068, 7.079], "face": "(0001)", "cells_in_the_ending": 1, "outer_planes_before_relaxing": "Zn, P at 0.7 Å, Sr at 2.6 Å", "on_the_relaxed_bare_face": "each element's outermost atom lies at a depth of 0.0 Å for Zn, 0.4 Å for P and 2.4 Å for Sr", "note": "The lattice lengths are the unstrained crystal's, and the bare levels the strained film's.", "hse06_gap_eV": 1.45, "r2scan_rvv10_gap_without_spin_orbit_coupling_eV": 1.05, "spin_orbit_coupling_included": true, "bare_ionisation_energy_eV": 4.94, "bare_electron_affinity_eV": 3.49}, "fit": "4 cells of SrZn₂P₂(0001) on 3 of CaMg₂Sb₂(0001), with [2-1-10] along [1-100], in 56.2 Å² and 125 atoms; the film is strained by −1.0% and −1.0% in the plane and +0.6% along its normal", "values": {"valence_offset_eV": -0.44, "conduction_offset_eV": -0.17, "work_of_separation_J_per_m2": 0.86, "shortest_distance_across_A": 2.68, "interface_dipole_eV": 0.61, "alignment": "staggered (type II), with the lower conduction edge in SrZn₂P₂ and the higher valence edge in CaMg₂Sb₂"}, "standard_errors": {}, "definitions": {"valence_offset_eV": "The film's valence edge less the substrate's.", "conduction_offset_eV": "The film's conduction edge less the substrate's.", "work_of_separation_J_per_m2": "The energy to part the interface into two relaxed slabs, with the film still strained.", "shortest_distance_across_A": "The shortest distance between an atom of the substrate and one of the film.", "interface_dipole_eV": "How far joining raises the film's levels against the substrate's, from where a common vacuum level puts them."}, "search": ["the learned potential PET-MAD, with D3's dispersion, relaxed 32 placings, and has a work of separation of 0.99 J/m² for this one", "CaMg₂Sb₂ ends, before relaxing and in one cell of its face, in Mg, Sb at 0.9 Å, Ca at 2.8 Å", "SrZn₂P₂ ends, before relaxing and in one cell of its face, in Zn, P at 0.7 Å, Sr at 2.6 Å"], "other_endings": [], "bonding": "shortest distance across 2.68 Å (P–Mg, the film's atom first); contacts within 1.17 times their covalent radii and 0.7 Å of both atoms' shortest: P–Mg 5.3 per nm² at 2.68 Å, Zn–Mg 5.3 per nm² at 2.74–2.75 Å, Zn–Sb 5.3 per nm² at 2.83–2.84 Å", "structure": {"cell_A": [[0.0, 8.057, 0.0], [-6.978, -4.029, 0.0], [0.0, 0.0, 64.0]], "symbols": "Mg Sb Ca Sb Mg Mg Sb Ca Sb Mg Mg Sb Ca Sb Mg Mg Sb Ca Sb Mg Mg Sb Ca Sb Mg Mg Sb Ca Sb Mg Mg Sb Ca Sb Mg Mg Sb Ca Sb Mg Mg Sb Ca Sb Mg Zn P Sr P Zn Zn P Sr P Zn Zn P Sr P Zn Zn P Sr P Zn Zn P Sr P Zn Zn P Sr P Zn Zn P Sr P Zn Zn P Sr P Zn Zn P Sr P Zn Zn P Sr P Zn Zn P Sr P Zn Zn P Sr P Zn Zn P Sr P Zn Zn P Sr P Zn Zn P Sr P Zn Zn P Sr P Zn", "substrate_atoms": 45, "positions_from_the_learned_potential_A": [[-2.33, 1.35, 7.67], [-4.65, 2.69, 8.26], [-4.65, 0.0, 10.22], [-2.33, 1.34, 12.05], [-4.65, 2.69, 12.97], [-2.33, 1.34, 14.95], [-4.65, 2.69, 15.88], [-4.65, 0.0, 17.73], [-2.33, 1.34, 19.58], [-4.65, 2.69, 20.51], [-2.33, 1.34, 22.49], [-4.65, 2.67, 23.4], [-4.65, -0.01, 25.27], [-2.16, 1.34, 27.08], [-4.56, 2.41, 27.98], [-4.65, -2.68, 7.67], [-0.0, 2.69, 8.26], [-6.97, 4.03, 10.22], [-4.65, -2.69, 12.05], [0.0, 2.69, 12.97], [-4.65, -2.69, 14.95], [0.0, 2.69, 15.88], [0.0, 0.0, 17.73], [-4.65, -2.69, 19.58], [0.0, 2.69, 20.51], [-4.65, -2.69, 22.49], [-6.97, -1.33, 23.4], [-0.0, 8.05, 25.18], [-4.74, 5.21, 27.09], [-6.81, -1.13, 27.98], [-0.0, 5.38, 7.67], [-2.33, -1.34, 8.26], [-2.32, 4.03, 10.22], [-6.98, 1.34, 12.05], [-2.33, 6.71, 12.97], [-6.98, 1.34, 14.95], [-2.33, 6.71, 15.88], [-2.33, 4.03, 17.73], [-6.98, 1.34, 19.58], [-2.33, 6.71, 20.51], [-6.98, 1.34, 22.49], [-2.34, -1.35, 23.4], [-2.33, 4.02, 25.28], [-0.1, 5.51, 27.08], [-2.61, -1.31, 27.98], [-0.01, 8.04, 56.33], [-1.17, 1.99, 55.98], [-2.33, -0.02, 53.9], [-0.01, 8.04, 51.95], [-1.17, 1.99, 51.28], [-0.01, 8.04, 49.44], [-1.17, 2.0, 48.76], [-2.33, -0.02, 46.8], [-0.01, 8.04, 44.83], [-1.17, 1.99, 44.16], [-0.01, 8.04, 42.31], [-1.17, 2.0, 41.64], [-2.33, -0.02, 39.67], [-0.01, 8.04, 37.71], [-1.17, 1.99, 37.03], [-0.01, 8.04, 35.19], [-1.17, 2.01, 34.52], [-2.31, 0.04, 32.59], [-0.01, 8.04, 30.62], [-1.49, 1.67, 29.8], [-0.01, 4.01, 56.33], [-1.17, 6.02, 55.98], [-2.33, 4.01, 53.9], [-0.01, 4.01, 51.95], [-1.17, 6.02, 51.28], [-0.01, 4.01, 49.44], [-1.17, 6.02, 48.76], [-2.33, 4.01, 46.8], [-0.01, 4.01, 44.83], [-1.17, 6.02, 44.16], [-0.01, 4.01, 42.31], [-1.17, 6.02, 41.64], [-2.33, 4.01, 39.67], [-0.01, 4.01, 37.71], [-1.17, 6.02, 37.03], [-0.01, 4.01, 35.19], [-1.19, 6.02, 34.52], [-2.34, 4.01, 32.48], [-0.02, 3.76, 30.52], [-0.73, 5.91, 29.8], [-3.5, 6.02, 56.33], [-4.66, -0.02, 55.98], [-5.82, -2.04, 53.9], [-3.5, 6.02, 51.95], [-4.66, -0.02, 51.28], [-3.5, 6.02, 49.44], [-4.66, -0.02, 48.76], [-5.82, -2.03, 46.8], [-3.5, 6.02, 44.83], [-4.66, -0.02, 44.16], [-3.5, 6.02, 42.31], [-4.66, -0.02, 41.64], [-5.82, -2.03, 39.67], [-3.5, 6.02, 37.71], [-4.66, -0.02, 37.03], [-3.5, 6.02, 35.19], [-4.66, -0.02, 34.51], [-5.79, -2.09, 32.59], [-3.28, 6.14, 30.52], [-4.66, -0.02, 30.22], [-3.5, 1.99, 56.33], [-4.66, 4.01, 55.98], [-5.82, 1.99, 53.9], [-3.5, 1.99, 51.95], [-4.66, 4.01, 51.28], [-3.5, 1.99, 49.44], [-4.66, 4.01, 48.76], [-5.82, 1.99, 46.8], [-3.5, 1.99, 44.83], [-4.66, 4.01, 44.16], [-3.5, 1.99, 42.31], [-4.66, 4.01, 41.64], [-5.82, 1.99, 39.67], [-3.5, 1.99, 37.71], [-4.66, 4.01, 37.03], [-3.5, 1.99, 35.19], [-4.65, 3.99, 34.52], [-5.89, 1.99, 32.59], [-3.71, 2.12, 30.52], [-4.78, 4.45, 29.8]], "relaxed_positions_A": [[-2.33, 1.35, 7.67], [-4.65, 2.69, 8.26], [-4.65, 0.0, 10.22], [-2.33, 1.34, 12.05], [-4.65, 2.69, 12.97], [-2.33, 1.34, 14.95], [-4.65, 2.69, 15.88], [-4.65, 0.0, 17.73], [-2.33, 1.34, 19.58], [-4.65, 2.69, 20.51], [-2.33, 1.34, 22.49], [-4.64, 2.67, 23.41], [-4.65, -0.01, 25.26], [-2.16, 1.34, 27.09], [-4.56, 2.43, 28.0], [-4.65, -2.68, 7.67], [-0.0, 2.69, 8.26], [-6.97, 4.03, 10.22], [-4.65, -2.69, 12.05], [0.0, 2.69, 12.97], [-4.65, -2.69, 14.95], [0.0, 2.69, 15.88], [0.0, 0.0, 17.73], [-4.65, -2.69, 19.58], [0.0, 2.69, 20.51], [-4.65, -2.69, 22.49], [-6.97, -1.33, 23.41], [-0.0, 8.05, 25.18], [-4.74, 5.21, 27.09], [-6.82, -1.15, 28.0], [-0.0, 5.38, 7.67], [-2.33, -1.34, 8.26], [-2.32, 4.03, 10.22], [-6.98, 1.34, 12.05], [-2.33, 6.71, 12.97], [-6.98, 1.34, 14.95], [-2.33, 6.71, 15.88], [-2.33, 4.03, 17.73], [-6.98, 1.34, 19.58], [-2.33, 6.71, 20.51], [-6.98, 1.34, 22.49], [-2.34, -1.35, 23.41], [-2.33, 4.02, 25.28], [-0.11, 5.51, 27.09], [-2.59, -1.31, 28.01], [-0.01, 8.04, 56.37], [-1.17, 2.0, 56.01], [-2.33, -0.02, 53.93], [-0.0, 8.04, 51.99], [-1.17, 2.0, 51.31], [-0.01, 8.04, 49.47], [-1.17, 2.0, 48.8], [-2.33, -0.02, 46.83], [-0.0, 8.04, 44.87], [-1.17, 2.0, 44.19], [-0.01, 8.04, 42.35], [-1.17, 2.0, 41.67], [-2.33, -0.02, 39.71], [-0.0, 8.04, 37.74], [-1.17, 2.0, 37.07], [-0.01, 8.04, 35.22], [-1.16, 2.02, 34.55], [-2.3, 0.04, 32.62], [-0.02, 8.04, 30.62], [-1.5, 1.68, 29.83], [-0.01, 4.01, 56.37], [-1.17, 6.03, 56.01], [-2.33, 4.01, 53.93], [-0.0, 4.01, 51.99], [-1.17, 6.03, 51.31], [-0.01, 4.01, 49.47], [-1.17, 6.03, 48.8], [-2.33, 4.01, 46.83], [-0.0, 4.01, 44.87], [-1.17, 6.03, 44.19], [-0.01, 4.01, 42.35], [-1.17, 6.03, 41.67], [-2.33, 4.01, 39.71], [-0.0, 4.01, 37.74], [-1.17, 6.03, 37.07], [-0.01, 4.01, 35.22], [-1.19, 6.03, 34.55], [-2.33, 4.01, 32.5], [-0.01, 3.75, 30.52], [-0.72, 5.91, 29.83], [-3.49, 6.03, 56.37], [-4.66, -0.02, 56.01], [-5.82, -2.03, 53.93], [-3.49, 6.03, 51.99], [-4.66, -0.01, 51.31], [-3.5, 6.03, 49.47], [-4.66, -0.01, 48.8], [-5.82, -2.03, 46.83], [-3.49, 6.03, 44.87], [-4.66, -0.01, 44.19], [-3.5, 6.03, 42.35], [-4.66, -0.01, 41.67], [-5.82, -2.03, 39.71], [-3.49, 6.03, 37.74], [-4.66, -0.01, 37.07], [-3.5, 6.03, 35.22], [-4.66, -0.01, 34.55], [-5.79, -2.08, 32.63], [-3.27, 6.14, 30.53], [-4.65, -0.02, 30.24], [-3.49, 2.0, 56.37], [-4.66, 4.01, 56.01], [-5.82, 2.0, 53.93], [-3.49, 2.0, 51.99], [-4.66, 4.01, 51.31], [-3.5, 2.0, 49.47], [-4.66, 4.01, 48.8], [-5.82, 2.0, 46.83], [-3.49, 2.0, 44.87], [-4.66, 4.01, 44.19], [-3.5, 2.0, 42.35], [-4.66, 4.01, 41.67], [-5.82, 2.0, 39.71], [-3.49, 2.0, 37.74], [-4.66, 4.01, 37.07], [-3.5, 2.0, 35.22], [-4.65, 4.0, 34.55], [-5.88, 2.0, 32.62], [-3.71, 2.12, 30.52], [-4.79, 4.46, 29.83]], "largest_force_eV_per_A": 0.029}, "run_times": ["structure search with the learned potential PET-MAD and D3 (125 atoms): 129 s on 16 vCPUs (Intel Xeon).", "r²SCAN+rVV10 potentials and edges of a bulk crystal in our DFT code, 2 runs (5 atoms): 5 to 6 s each on 16 vCPUs (AMD EPYC, Intel Xeon).", "HSE06 band edges of a bulk crystal in our DFT code, 2 runs (5 atoms): 7 to 10 s each on 16 vCPUs (AMD EPYC, Intel Xeon).", "r²SCAN+rVV10 relaxation of a slab in our DFT code, 3 runs (45 to 125 atoms): 29 to 120 s each on 16 vCPUs (AMD EPYC).", "r²SCAN+rVV10 single point of a slab in our DFT code, 3 runs (45 to 125 atoms): 40 to 281 s each on 16 vCPUs (AMD EPYC)."]}